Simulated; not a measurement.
{"subject": "Diffusion of Al in place of Si, with one Si vacancy, along the Σ5 (310)[001] symmetric tilt boundary of CoSi2 (fluorite)", "series": ["Vacancies, alone or with a guest, diffusing along the Σ5 (310)[001] symmetric tilt boundary of CoSi2 (fluorite), in which the moving element changes", "Diffusion of Al in place of Si, with one Si vacancy, along grain boundaries of CoSi2 (fluorite), in which the boundary changes"], "method": "Plane-wave PAW r²SCAN, at a cutoff of 510 eV, with no spin–orbit coupling, zero-point energy, tunnelling or entropy. The periodic cell has 174 sites and one defect, 8.4 Å from its images. Its size is fixed, as are the atoms at its second boundary, 12.4 Å away. The perfect crystal's cell has 96 sites, and meshes that are about as dense. A learned potential proposed the defect's forms and the hops between them, some of several atoms at once, within about 4.5 Å of the boundary. An optimiser of ours then relaxed on r²SCAN's forces the forms that might be lowest, and the forms and saddles of the lowest routes, aiming at 0.03 eV/Å, on 4 k-points and with a Gaussian smearing of 0.25 eV. Those runs had no spin. It passed by those of the host's hops that the potential, corrected by the case's DFT results, put about 0.3 eV or more under their route's top. Hops in which atoms pass from site to site in a ring round the cell, or that take an antisite about half its width from the rest of the defect, were left out. Each relaxed hop was traced from end to end, in steps that move no atom by more than about 1 Å, so a short one may have no points but its ends and its top. No frequencies were calculated. Each energy is a single point on 26 k-points, with a search for lower electronic states, extrapolated from a smearing of 0.15 eV. There the program solves a few k-points and interpolates to the rest, and the search's trials take a coarser mesh. The other methods are such single points on r²SCAN's deciding structures, on 26 k-points, scaled to their own volume of CoSi2: PBEsol (390 eV, lengths × 0.9993) and RPBE (390 eV, lengths × 1.0144). Lengths, charges and moments are r²SCAN's. A route is a chain of hops that carries Al on without end, at least partly along the named direction, and its migration barrier is its highest point over that defect's lowest form. A guest and its vacancy or extra atom travel together, within about half the cell's width, so routes on which they part are left out. The perfect crystal's search was also given the hops of a route that a separate search of ours had found. Of the host's atoms only Si was sent from site to site, so forms and routes with antisites weren't sought, though any that turned up count. They could raise or lower the barrier. Each migration barrier counts from the lowest state in its own cell, so where the boundary binds the mover it can have a higher one than the crystal and still carry more.", "known_errors": "In random cases without a gap, a second search, twice as hard and on another potential, changed the easiest direction's value by 0.03 eV on average (2% of the mean value), and by over 0.1 eV in 4 of 32, and the other direction's by 0.02 eV on average (1% of the mean value), and by over 0.1 eV in 3 of 32. In tests, mostly of metals' grain boundaries, a new search in a cell of about twice the area changed the easiest direction's value by 0.15 eV on average (8% of the mean value), and by over 0.1 eV in 7 of 12, and the other direction's by 0.13 eV on average (6% of the mean value), and by over 0.1 eV in 3 of 11. One ordered boundary or interface at 0 K isn't a real one, which is more disordered and has many routes. ", "lab_check": "Too few measurements could be compared to pass or fail our migration barriers in conducting compounds. The mean error of r²SCAN was 1.56 eV for 3 loosely measured activation energies of guests in films of TiN (205% of their size, with all of ours too high). Such measurements disagree widely, and a film may have open gaps between its grains.", "clean_boundary": {"method": "r²SCAN", "crystal": "fluorite", "sigma": 5, "disorientation_deg": 36.87, "energy_J_m2": 1.29, "excess_volume_A": 0.22, "roomiest_hole_radius_A": 2.49, "roomiest_hole_radius_in_the_bulk_A": 2.3, "repeat_in_coincidence_cells": 2, "found_by": "A search of 6,984 trials on interatomic potentials, ranked by the learned PET-MAD, varied the grains' slide, the boundary's number of atoms and its repeat, at the crystal's composition. r²SCAN relaxed the lowest candidates, and this is the lowest of those that ended soundly, or the simplest that ties with it. Another form lies within 3% of its energy."}, "doubts": ["At the boundary a lone Si vacancy's lowest form has antisites in r²SCAN. Those weren't sought systematically beside the guest, so the pair may be only metastable, and its values don't compare with that vacancy's.", "Some of these results are doubtful; see the notes after them."], "in_the_perfect_crystal": [{"defect": "Al in place of Si, with one Si vacancy", "searched": {"PET-MAD": {"starts": 109, "forms": 20, "paths": 55}, "r²SCAN": {"forms": 8, "paths": 6, "further_tops_looked_at": 2}}, "forms": [{"form": "A", "Al": {"neighbours_A": {"Co": [2.38, 2.38, 2.39, 2.45], "Si": [2.61, 2.61, 2.62, 2.69, 2.7, 2.7]}, "next_atom_beyond_those_A": 3.68, "Voronoi_volume_A3": 14.1, "from_the_nearest_Si_site_A": 0.1, "Bader_charge_e": 2.21}, "emptiest_Si_site_before_it_was_emptied": {"neighbours_A": {"Co": [2.3, 2.3, 2.3, 2.3], "Si": [2.66, 2.66, 2.66, 2.66, 2.66, 2.66]}, "next_atom_beyond_those_A": 3.76, "Voronoi_volume_A3": 13.5}, "nearest_atom_to_that_site_now_A": 2.05, "Al_to_that_A": 4.5, "over_the_lowest_form_eV": {"r²SCAN": 0.0}}, {"form": "B", "Al": {"neighbours_A": {"Co": [2.36, 2.36, 2.36, 2.37], "Si": [2.65, 2.65, 2.65, 2.65, 2.66]}, "next_atom_beyond_those_A": 3.71, "Voronoi_volume_A3": 14.7, "from_the_nearest_Si_site_A": 0.0, "Bader_charge_e": 2.09}, "emptiest_Si_site_before_it_was_emptied": {"neighbours_A": {"Co": [2.3, 2.3, 2.3, 2.3], "Si": [2.66, 2.66, 2.66, 2.66, 2.66, 2.66]}, "next_atom_beyond_those_A": 3.76, "Voronoi_volume_A3": 13.5}, "nearest_atom_to_that_site_now_A": 2.15, "Al_to_that_A": 2.66, "over_the_lowest_form_eV": {"r²SCAN": 0.29}}, {"form": "C", "Al": {"neighbours_A": {"Co": [2.37, 2.37, 2.37], "Si": [2.6, 2.61, 2.64, 2.7, 2.71, 2.72]}, "next_atom_beyond_those_A": 3.65, "Voronoi_volume_A3": 15.3, "from_the_nearest_Si_site_A": 0.1, "Bader_charge_e": 2.09}, "emptiest_Si_site_before_it_was_emptied": {"neighbours_A": {"Co": [2.3, 2.3, 2.3, 2.3], "Si": [2.66, 2.66, 2.66, 2.66, 2.66, 2.66]}, "next_atom_beyond_those_A": 3.76, "Voronoi_volume_A3": 13.5}, "nearest_atom_to_that_site_now_A": 2.11, "Al_to_that_A": 4.5, "host_atoms_well_off_their_sites": 1, "over_the_lowest_form_eV": {"r²SCAN": 0.63}}], "main_hops": [{"hop": 1, "between_forms": ["B", "B"], "atoms_that_move_A": [["Al", 2.66]], "Al_at_the_top": {"neighbours_A": {"Co": [2.18, 2.18]}, "next_atom_beyond_those_A": 2.99, "Voronoi_volume_A3": 16.8, "Bader_charge_e": 1.84}, "top_over_its_two_ends_eV": {"r²SCAN": [1.14, 1.14]}, "top_over_the_lowest_form_eV": {"r²SCAN": 1.43}}, {"hop": 2, "between_forms": ["B", "one that isn't listed"], "atoms_that_move_A": [["Co", 2.51]], "Co_at_the_top": {"neighbours_A": {"Si": [2.15, 2.16, 2.2]}, "next_atom_beyond_those_A": 2.69, "Voronoi_volume_A3": 14.3, "Bader_charge_e": -0.57, "moment_muB": 1.14}, "top_over_the_lowest_form_eV": {"r²SCAN": 1.73}}, {"hop": 3, "between_forms": ["A", "C"], "atoms_that_move_A": [["Co", 2.51]], "Co_at_the_top": {"neighbours_A": {"Si": [2.16, 2.16, 2.19]}, "next_atom_beyond_those_A": 2.72, "Voronoi_volume_A3": 14.9, "Bader_charge_e": -0.42, "moment_muB": 1.16}, "top_over_its_two_ends_eV": {"r²SCAN": [1.78, 1.15]}, "top_over_the_lowest_form_eV": {"r²SCAN": 1.78}}], "lowest_route_in_any_direction": {"hops_in_a_repeat": 26, "repeat_A": 3.76, "highest_hop": 3, "migration_barrier_eV": {"r²SCAN": 1.78, "PBEsol": 1.73, "RPBE": 1.63}}}], "at_the_boundary": [{"defect": "Al in place of Si, with one Si vacancy", "searched": {"PET-MAD": {"starts": 694, "forms": 426, "paths": 625}, "r²SCAN": {"forms": 63, "paths": 52, "further_tops_looked_at": 20}}, "forms": [{"form": "A", "Al": {"height_A": 1.74, "neighbours_A": {"Co": [2.44, 2.44, 2.54, 2.62], "Si": [2.5, 2.61, 2.69, 2.76, 2.92, 2.99]}, "next_atom_beyond_those_A": 3.17, "Voronoi_volume_A3": 15.3, "from_the_nearest_Si_site_A": 0.13, "Bader_charge_e": 2.09}, "emptiest_Si_site_before_it_was_emptied": {"height_A": 0.02, "neighbours_A": {"Co": [2.24, 2.26, 2.27], "Si": [2.42, 2.46, 2.46, 2.66]}, "next_atom_beyond_those_A": 2.93, "Voronoi_volume_A3": 13.5}, "nearest_atom_to_that_site_now_A": 2.21, "Al_to_that_A": 5.12, "over_the_lowest_form_eV": {"r²SCAN": 0.0}}, {"form": "B", "Al": {"height_A": 1.7, "neighbours_A": {"Co": [2.44, 2.45, 2.54, 2.64], "Si": [2.52, 2.63, 2.64, 2.68, 2.97, 3.11]}, "next_atom_beyond_those_A": 3.48, "Voronoi_volume_A3": 16.0, "from_the_nearest_Si_site_A": 0.14, "Bader_charge_e": 2.06, "moment_muB": -0.0}, "emptiest_Si_site_before_it_was_emptied": {"height_A": 0.02, "neighbours_A": {"Co": [2.24, 2.26, 2.27], "Si": [2.42, 2.46, 2.46, 2.66]}, "next_atom_beyond_those_A": 2.93, "Voronoi_volume_A3": 13.5}, "nearest_atom_to_that_site_now_A": 2.19, "Al_to_that_A": 2.81, "over_the_lowest_form_eV": {"r²SCAN": 0.09}}, {"form": "C", "Al": {"height_A": 1.75, "neighbours_A": {"Co": [2.37, 2.51, 2.51, 2.55], "Si": [2.62, 2.63, 2.65, 2.67, 2.84]}, "next_atom_beyond_those_A": 3.43, "Voronoi_volume_A3": 16.2, "from_the_nearest_Si_site_A": 0.34, "Bader_charge_e": 2.06}, "emptiest_Si_site_before_it_was_emptied": {"height_A": 0.02, "neighbours_A": {"Co": [2.24, 2.26, 2.27], "Si": [2.42, 2.46, 2.46, 2.66]}, "next_atom_beyond_those_A": 2.93, "Voronoi_volume_A3": 13.5}, "nearest_atom_to_that_site_now_A": 2.08, "Al_to_that_A": 2.09, "over_the_lowest_form_eV": {"r²SCAN": 0.27}}, {"form": "D", "Al": {"height_A": 1.11, "neighbours_A": {"Co": [2.36, 2.44, 2.47, 2.65], "Si": [2.5, 2.59, 2.6, 2.6, 2.74]}, "next_atom_beyond_those_A": 3.53, "Voronoi_volume_A3": 15.5, "from_the_nearest_Si_site_A": 0.04, "Bader_charge_e": 2.07}, "emptiest_Si_site_before_it_was_emptied": {"height_A": 1.96, "neighbours_A": {"Co": [2.28, 2.29, 2.34], "Si": [2.44, 2.6, 2.61, 2.66, 2.76, 2.82]}, "next_atom_beyond_those_A": 3.18, "Voronoi_volume_A3": 14.3}, "nearest_atom_to_that_site_now_A": 2.26, "Al_to_that_A": 2.63, "over_the_lowest_form_eV": {"r²SCAN": 1.58}}, {"form": "E", "Al": {"height_A": 0.04, "neighbours_A": {"Co": [2.42, 2.45, 2.5], "Si": [2.57, 2.62, 2.66, 2.68, 2.68]}, "next_atom_beyond_those_A": 3.0, "Voronoi_volume_A3": 14.6, "from_the_nearest_Si_site_A": 0.47, "Bader_charge_e": 1.99}, "emptiest_Si_site_before_it_was_emptied": {"height_A": 1.23, "neighbours_A": {"Co": [2.22, 2.29, 2.37], "Si": [2.41, 2.53, 2.54, 2.58, 2.62, 2.8]}, "next_atom_beyond_those_A": 3.51, "Voronoi_volume_A3": 13.5}, "nearest_atom_to_that_site_now_A": 1.88, "Al_to_that_A": 3.99, "over_the_lowest_form_eV": {"r²SCAN": 1.65}}, {"form": "F", "Al": {"height_A": 0.06, "neighbours_A": {"Co": [2.38, 2.4, 2.46, 2.53], "Si": [2.7, 2.81, 2.87, 2.88, 2.93]}, "next_atom_beyond_those_A": 3.01, "Voronoi_volume_A3": 16.7, "from_the_nearest_Si_site_A": 0.47, "Bader_charge_e": 1.83}, "emptiest_Si_site_before_it_was_emptied": {"height_A": 1.14, "neighbours_A": {"Co": [2.28, 2.3, 2.35, 2.5], "Si": [2.5, 2.59, 2.6, 2.6, 2.63, 2.9]}, "next_atom_beyond_those_A": 3.51, "Voronoi_volume_A3": 13.5}, "nearest_atom_to_that_site_now_A": 2.33, "Al_to_that_A": 2.55, "host_atoms_well_off_their_sites": 1, "over_the_lowest_form_eV": {"r²SCAN": 1.66}}, {"form": "G", "Al": {"height_A": 0.09, "neighbours_A": {"Co": [2.41, 2.42, 2.44, 2.6], "Si": [2.72, 2.72, 2.73, 2.85, 2.89, 2.95]}, "next_atom_beyond_those_A": 3.04, "Voronoi_volume_A3": 15.5, "from_the_nearest_Si_site_A": 0.45, "Bader_charge_e": 1.89}, "emptiest_Si_site_before_it_was_emptied": {"height_A": 1.17, "neighbours_A": {"Co": [2.21, 2.3, 2.38], "Si": [2.41, 2.56, 2.59, 2.6, 2.67, 2.79]}, "next_atom_beyond_those_A": 3.48, "Voronoi_volume_A3": 13.8}, "nearest_atom_to_that_site_now_A": 2.22, "Al_to_that_A": 3.65, "host_atoms_well_off_their_sites": 1, "over_the_lowest_form_eV": {"r²SCAN": 1.7}}, {"form": "H", "Al": {"height_A": 1.87, "neighbours_A": {"Co": [2.35, 2.38, 2.48], "Si": [2.57, 2.66, 2.67, 2.82, 2.88]}, "next_atom_beyond_those_A": 3.2, "Voronoi_volume_A3": 16.5, "from_the_nearest_Si_site_A": 0.2, "Bader_charge_e": 1.96}, "emptiest_Si_site_before_it_was_emptied": {"height_A": 1.14, "neighbours_A": {"Co": [2.28, 2.3, 2.35, 2.5], "Si": [2.5, 2.59, 2.6, 2.6, 2.63, 2.9]}, "next_atom_beyond_those_A": 3.51, "Voronoi_volume_A3": 13.5}, "nearest_atom_to_that_site_now_A": 2.25, "Al_to_that_A": 2.41, "over_the_lowest_form_eV": {"r²SCAN": 1.88}}], "main_hops": [{"hop": 1, "between_forms": ["one that isn't listed", "one that isn't listed"], "atoms_that_move_A": [["Si", 2.33]], "Si_at_the_top": {"height_A": 1.48, "neighbours_A": {"Co": [2.23, 2.27]}, "next_atom_beyond_those_A": 2.57, "Voronoi_volume_A3": 15.4, "Bader_charge_e": 0.4}, "top_over_the_lowest_form_eV": {"r²SCAN": 2.31}}, {"hop": 2, "between_forms": ["C", "E"], "atoms_that_move_A": [["Al", 2.28], ["Si", 2.17]], "Al_at_the_top": {"height_A": 0.35, "neighbours_A": {"Co": [2.37, 2.37, 2.46], "Si": [2.58, 2.66, 2.69, 2.7, 2.89]}, "next_atom_beyond_those_A": 2.96, "Voronoi_volume_A3": 15.3, "Bader_charge_e": 1.88}, "top_over_its_two_ends_eV": {"r²SCAN": [2.12, 0.74]}, "top_over_the_lowest_form_eV": {"r²SCAN": 2.39}}, {"hop": 3, "between_forms": ["H", "D"], "atoms_that_move_A": [["Al", 2.43]], "Al_at_the_top": {"height_A": 1.55, "neighbours_A": {"Co": [2.2, 2.28]}, "next_atom_beyond_those_A": 2.65, "Voronoi_volume_A3": 17.6, "Bader_charge_e": 1.87}, "top_over_its_two_ends_eV": {"r²SCAN": [0.55, 0.85]}, "top_over_the_lowest_form_eV": {"r²SCAN": 2.43}}, {"hop": 4, "between_forms": ["one that isn't listed", "one that isn't listed"], "atoms_that_move_A": [["Si", 2.26]], "Si_at_the_top": {"height_A": 1.56, "neighbours_A": {"Co": [2.13, 2.16]}, "next_atom_beyond_those_A": 2.64, "Voronoi_volume_A3": 17.3, "Bader_charge_e": 0.53, "moment_muB": -0.0}, "top_over_the_lowest_form_eV": {"r²SCAN": 2.46}}, {"hop": 5, "between_forms": ["G", "F"], "atoms_that_move_A": [["Si", 2.2]], "Si_at_the_top": {"height_A": 1.38, "neighbours_A": {"Co": [2.21, 2.25]}, "next_atom_beyond_those_A": 2.66, "Voronoi_volume_A3": 16.1, "Bader_charge_e": 0.38}, "top_over_its_two_ends_eV": {"r²SCAN": [0.81, 0.84]}, "top_over_the_lowest_form_eV": {"r²SCAN": 2.5}}], "lowest_route_along_[001]": {"hops_in_a_repeat": 37, "repeat_A": {"[001]": 10.63, "[1-30]": 0.0}, "highest_hop": 2, "migration_barrier_eV": {"r²SCAN": 2.39, "PBEsol": 2.16, "RPBE": 2.08}}, "lowest_route_along_[1-30]": {"hops_in_a_repeat": 22, "repeat_A": {"[001]": 0.0, "[1-30]": 8.4}, "highest_hop": 5, "migration_barrier_eV": {"r²SCAN": 2.5, "PBEsol": 2.16, "RPBE": 2.21}}}], "result": {"in the perfect crystal": {"migration_barrier_eV": {"r²SCAN": 1.78, "PBEsol": 1.73, "RPBE": 1.63}}, "along [001]": {"migration_barrier_eV": {"r²SCAN": 2.39, "PBEsol": 2.16, "RPBE": 2.08}}, "along [1-30]": {"migration_barrier_eV": {"r²SCAN": 2.5, "PBEsol": 2.16, "RPBE": 2.21}}, "segregation_energy_eV_negative_if_bound": {"r²SCAN": -2.14, "PBEsol": -1.99, "RPBE": -1.75}, "easiest_top_over_the_lowest_state_in_the_perfect_crystal_eV": {"r²SCAN": 0.25, "PBEsol": 0.17, "RPBE": 0.34}, "easiest_direction_less_the_perfect_crystal_eV": {"r²SCAN": 0.61, "PBEsol": 0.42, "RPBE": 0.46}, "agreement": "The methods agree on the sign. In r²SCAN, PBEsol and RPBE the migration barrier is higher along the boundary. They span 0.19 eV, or 31% of the largest.", "with_the_segregation_energy_counted": {"about": "That difference plus the segregation energy is the change in the activation energy of the flux that this defect carries, while it's dilute and in equilibrium with the perfect crystal. A strongly bound one soon fills its sites, and then gains less. Another defect may carry more.", "easiest_direction_less_the_perfect_crystal_eV": {"r²SCAN": -1.53, "PBEsol": -1.56, "RPBE": -1.29}, "agreement": "The methods agree on the sign. In r²SCAN, PBEsol and RPBE that flux has a lower activation energy along the boundary. They span 0.27 eV, or 17% of the largest."}, "log10_rates": {"about": "The common logarithm of (kT/h) exp(−E/kT), per second, with that migration barrier as E. The prefactor is assumed, and entropies and correlation are left out, so it may be off by a few powers of ten. It's for a defect that is already there.", "at_100_C": {"easiest direction": {"r²SCAN": -19.4, "PBEsol": -16.3, "RPBE": -15.2, "spread": 4.2}, "perfect crystal": {"r²SCAN": -11.2, "PBEsol": -10.5, "RPBE": -9.1, "spread": 2.1}}, "at_400_C": {"easiest direction": {"r²SCAN": -4.7, "PBEsol": -3.0, "RPBE": -2.4, "spread": 2.3}, "perfect crystal": {"r²SCAN": -0.2, "PBEsol": 0.2, "RPBE": 0.9, "spread": 1.1}}}}, "structures": {"of": "Al in place of Si, with one Si vacancy, at the boundary, relaxed in r²SCAN", "cell_A": [[10.6311, 0.0, 0.0], [0.0, 8.4046, 0.0], [0.0, 0.0, 24.8159]], "boundary_at_z_A": 12.41, "symbols": "Co Co Co Co Co Co Co Co Co Co Si Si Si Si Si Si Si Si Si Si Si Si Si Si Si Si Si Si Si Si Co Co Co Co Co Co Co Co Co Co Co Co Co Co Co Co Co Co Co Co Co Co Co Co Co Co Co Co Co Co Co Co Co Co Co Co Co Co Co Co Co Co Co Co Co Co Co Co Si Si Si Si Si Si Si Si Si Si Si Si Si Si Si Si Si Si Si Si Si Si Si Si Si Si Si Si Si Si Si Si Si Si Si Si Si Si Si Si Si Si Si Si Si Si Si Si Si Si Si Si Si Si Si Si Si Si Si Si Si Si Si Si Si Si Si Si Si Si Si Si Si Si Si Si Si Si Si Si Si Si Si Si Si Si Si Si Si Si Si Si Si Si Al", "lowest_form_A": [[2.72, 0.79, 0.03], [8.02, 0.85, 0.06], [5.47, 6.51, 1.22], [7.83, 4.4, 1.83], [2.63, 4.32, 1.97], [8.08, 4.06, 22.85], [5.45, 6.57, 23.54], [0.08, 6.29, 23.7], [10.61, 3.74, 24.37], [4.04, 4.79, 24.64], [3.66, 7.07, 0.01], [0.06, 6.96, 0.96], [9.3, 2.71, 1.14], [1.3, 2.67, 1.15], [3.94, 2.69, 1.15], [6.72, 2.5, 1.17], [1.42, 0.26, 1.95], [9.24, 0.24, 1.96], [4.04, 0.05, 1.97], [6.64, 0.03, 1.98], [1.36, 8.12, 22.98], [9.35, 8.11, 22.99], [9.25, 2.19, 23.51], [1.4, 2.17, 23.52], [6.73, 2.35, 23.58], [3.94, 2.54, 23.59], [6.38, 4.64, 24.62], [8.87, 5.31, 24.75], [1.8, 5.15, 24.79], [7.25, 7.15, 24.79], [5.31, 1.78, 2.72], [10.6, 1.85, 2.81], [2.65, 7.72, 3.64], [8.0, 7.73, 3.68], [10.6, 5.2, 4.44], [5.3, 5.15, 4.57], [7.94, 2.67, 5.31], [2.66, 2.65, 5.34], [10.61, 0.13, 6.21], [5.29, 0.14, 6.2], [2.64, 6.02, 7.04], [7.97, 6.05, 7.03], [0.0, 3.52, 7.78], [5.31, 3.51, 7.95], [2.6, 0.93, 8.75], [7.91, 1.02, 8.74], [0.01, 6.9, 9.64], [5.28, 6.78, 9.63], [8.15, 4.4, 10.37], [2.53, 4.29, 10.46], [5.22, 1.85, 11.13], [10.7, 2.23, 11.3], [-0.03, 4.85, 11.77], [6.6, 3.59, 12.25], [7.82, 7.6, 12.5], [2.75, 7.54, 12.45], [5.18, 1.78, 13.6], [2.76, 4.0, 14.26], [8.03, 4.07, 14.36], [5.32, 6.6, 15.16], [0.03, 6.59, 15.16], [7.97, 0.72, 16.01], [2.64, 0.69, 16.06], [0.03, 3.22, 16.84], [5.33, 3.26, 16.94], [2.68, 5.75, 17.72], [7.98, 5.77, 17.74], [0.01, 8.27, 18.56], [5.33, 8.27, 18.6], [7.98, 2.39, 19.42], [2.66, 2.37, 19.42], [10.62, 4.88, 20.21], [5.32, 4.9, 20.32], [8.04, 7.47, 21.15], [2.67, 7.45, 21.16], [10.63, 1.37, 21.96], [5.32, 1.63, 22.03], [2.46, 4.04, 22.77], [9.25, 6.0, 2.78], [1.36, 6.0, 2.82], [3.98, 5.97, 2.88], [6.67, 6.01, 3.01], [9.23, 3.53, 3.61], [6.61, 3.49, 3.65], [1.34, 3.51, 3.66], [3.98, 3.47, 3.67], [1.3, 0.98, 4.51], [3.99, 0.98, 4.5], [6.62, 0.98, 4.51], [9.31, 1.0, 4.53], [1.32, 6.87, 5.34], [3.97, 6.86, 5.36], [9.3, 6.87, 5.36], [6.63, 6.88, 5.37], [1.32, 4.36, 6.12], [9.27, 4.36, 6.14], [3.97, 4.32, 6.22], [6.64, 4.34, 6.24], [9.26, 1.83, 7.02], [1.32, 1.8, 7.01], [3.96, 1.81, 7.07], [6.62, 1.84, 7.04], [1.3, 7.69, 7.89], [9.28, 7.75, 7.94], [3.98, 7.69, 7.92], [6.61, 7.7, 7.9], [9.34, 5.22, 8.65], [1.3, 5.19, 8.68], [6.69, 5.17, 8.7], [3.91, 5.15, 8.72], [9.32, 2.68, 9.47], [3.9, 2.66, 9.53], [1.3, 2.66, 9.44], [6.67, 2.78, 9.7], [3.91, 0.14, 10.51], [6.54, 0.11, 10.35], [10.66, 1.42, 13.32], [1.32, 0.31, 10.6], [1.51, 6.27, 11.11], [9.07, 6.32, 11.12], [3.95, 5.98, 11.19], [6.64, 5.86, 11.2], [4.16, 3.65, 12.26], [1.61, 3.4, 12.46], [8.88, 3.32, 12.34], [7.02, 1.33, 12.39], [1.32, 5.74, 13.52], [9.33, 5.76, 13.52], [6.68, 5.7, 13.58], [3.94, 5.86, 13.6], [9.2, 8.18, 14.32], [1.46, 8.19, 14.32], [6.55, 8.35, 14.38], [4.0, 8.37, 14.33], [1.37, 2.4, 15.19], [9.3, 2.41, 15.2], [6.62, 2.45, 15.21], [3.97, 2.4, 15.36], [1.38, 4.9, 16.02], [4.0, 4.91, 16.06], [9.31, 4.92, 16.04], [6.67, 4.92, 16.07], [9.32, 7.44, 16.87], [6.64, 7.44, 16.88], [4.01, 7.44, 16.89], [1.33, 7.41, 16.89], [9.3, 1.55, 17.71], [6.66, 1.56, 17.73], [1.34, 1.54, 17.74], [4.0, 1.54, 17.75], [9.3, 4.05, 18.53], [1.35, 4.06, 18.55], [6.66, 4.1, 18.6], [4.0, 4.08, 18.61], [1.35, 6.59, 19.42], [9.31, 6.59, 19.41], [6.67, 6.6, 19.45], [3.99, 6.59, 19.45], [9.31, 0.71, 20.21], [1.36, 0.68, 20.24], [6.64, 0.72, 20.27], [4.02, 0.72, 20.29], [1.28, 3.16, 21.06], [9.33, 3.18, 21.08], [3.93, 3.25, 21.1], [6.7, 3.25, 21.11], [1.32, 5.75, 21.84], [6.74, 5.72, 21.89], [9.33, 5.73, 21.91], [3.96, 5.67, 22.05], [6.66, 8.32, 22.75], [4.03, 8.32, 22.78], [9.27, 0.37, 10.67]], "top_of_the_easiest_route_A": [[2.72, 0.79, 0.03], [8.02, 0.85, 0.06], [5.47, 6.51, 1.22], [7.83, 4.4, 1.83], [2.63, 4.32, 1.97], [8.08, 4.06, 22.85], [5.45, 6.57, 23.54], [0.08, 6.29, 23.7], [10.61, 3.74, 24.37], [4.04, 4.79, 24.64], [3.66, 7.07, 0.01], [0.06, 6.96, 0.96], [9.3, 2.71, 1.14], [1.3, 2.67, 1.15], [3.94, 2.69, 1.15], [6.72, 2.5, 1.17], [1.42, 0.26, 1.95], [9.24, 0.24, 1.96], [4.04, 0.05, 1.97], [6.64, 0.03, 1.98], [1.36, 8.12, 22.98], [9.35, 8.11, 22.99], [9.25, 2.19, 23.51], [1.4, 2.17, 23.52], [6.73, 2.35, 23.58], [3.94, 2.54, 23.59], [6.38, 4.64, 24.62], [8.87, 5.31, 24.75], [1.8, 5.15, 24.79], [7.25, 7.15, 24.79], [5.32, 1.78, 2.72], [10.62, 1.85, 2.81], [2.66, 7.73, 3.63], [8.04, 7.74, 3.68], [10.62, 5.2, 4.45], [5.33, 5.16, 4.55], [8.02, 2.68, 5.32], [2.68, 2.63, 5.4], [10.73, 0.18, 6.25], [5.35, 0.18, 6.17], [2.67, 6.08, 6.99], [8.02, 6.05, 7.01], [0.13, 3.53, 7.9], [5.37, 3.54, 7.85], [2.9, 0.86, 9.12], [8.05, 1.01, 8.76], [-0.06, 7.01, 9.57], [5.34, 6.94, 9.54], [8.07, 4.38, 10.36], [2.78, 4.55, 10.35], [5.15, 1.64, 10.95], [10.68, 2.07, 11.34], [-0.39, 4.62, 12.18], [6.44, 3.57, 12.17], [7.87, 7.65, 12.45], [2.43, 7.32, 12.62], [4.96, 1.84, 13.52], [2.7, 3.9, 14.18], [7.95, 4.03, 14.27], [5.23, 6.58, 15.09], [-0.09, 6.54, 15.28], [7.85, 0.7, 16.03], [2.58, 0.65, 16.1], [-0.05, 3.19, 16.86], [5.27, 3.24, 16.92], [2.63, 5.7, 17.71], [7.89, 5.73, 17.72], [-0.06, 8.25, 18.58], [5.27, 8.24, 18.6], [7.93, 2.37, 19.43], [2.62, 2.35, 19.42], [10.58, 4.86, 20.21], [5.28, 4.88, 20.33], [8.0, 7.45, 21.16], [2.65, 7.43, 21.16], [10.62, 1.36, 21.96], [5.3, 1.62, 22.03], [2.44, 4.04, 22.78], [9.27, 6.0, 2.78], [1.37, 6.0, 2.82], [3.98, 5.97, 2.87], [6.7, 6.02, 3.0], [9.26, 3.54, 3.61], [6.64, 3.48, 3.66], [1.36, 3.5, 3.69], [3.99, 3.47, 3.68], [1.34, 1.0, 4.49], [4.02, 0.99, 4.49], [6.67, 1.0, 4.49], [9.37, 0.99, 4.55], [1.34, 6.88, 5.32], [4.01, 6.89, 5.31], [9.37, 6.91, 5.36], [6.67, 6.89, 5.36], [1.36, 4.38, 6.14], [9.36, 4.35, 6.2], [3.99, 4.35, 6.19], [6.71, 4.35, 6.18], [9.36, 1.88, 7.04], [1.45, 1.8, 7.16], [4.03, 1.82, 7.1], [6.71, 1.84, 7.04], [1.43, 7.78, 7.96], [9.32, 7.74, 7.84], [4.04, 7.71, 7.81], [6.7, 7.74, 7.84], [9.36, 5.22, 8.68], [1.35, 5.3, 8.69], [6.7, 5.22, 8.68], [4.05, 5.25, 8.61], [9.37, 2.71, 9.53], [4.01, 2.84, 9.51], [1.45, 2.74, 9.6], [6.67, 2.73, 9.6], [6.73, 0.08, 10.36], [9.3, 0.29, 10.59], [1.23, 0.16, 10.58], [1.19, 5.99, 11.16], [9.14, 6.23, 11.12], [3.62, 7.18, 10.8], [6.61, 5.94, 11.14], [4.14, 3.6, 12.1], [1.6, 3.56, 12.11], [8.67, 3.05, 12.21], [6.81, 1.3, 12.4], [10.58, 1.46, 13.42], [1.16, 5.62, 13.62], [9.12, 5.88, 13.61], [6.56, 5.66, 13.5], [3.8, 5.8, 13.58], [9.15, 8.21, 14.39], [1.3, 8.13, 14.45], [6.49, 8.32, 14.36], [3.86, 8.32, 14.32], [1.3, 2.37, 15.23], [9.18, 2.39, 15.23], [6.52, 2.42, 15.17], [3.89, 2.35, 15.38], [1.31, 4.84, 16.03], [3.92, 4.88, 16.01], [9.19, 4.85, 16.05], [6.59, 4.89, 16.02], [9.21, 7.43, 16.92], [6.55, 7.4, 16.87], [3.96, 7.4, 16.88], [1.26, 7.38, 16.93], [9.23, 1.52, 17.72], [6.58, 1.54, 17.75], [1.27, 1.52, 17.76], [3.95, 1.51, 17.76], [9.24, 4.04, 18.54], [1.29, 4.03, 18.55], [6.59, 4.06, 18.6], [3.95, 4.05, 18.61], [1.31, 6.56, 19.42], [9.25, 6.56, 19.41], [6.62, 6.58, 19.46], [3.94, 6.55, 19.44], [9.27, 0.7, 20.24], [1.32, 0.65, 20.24], [6.6, 0.7, 20.27], [3.98, 0.71, 20.3], [1.25, 3.16, 21.06], [9.3, 3.16, 21.08], [3.9, 3.23, 21.1], [6.67, 3.24, 21.12], [1.3, 5.73, 21.84], [6.71, 5.69, 21.89], [9.32, 5.73, 21.92], [3.95, 5.66, 22.06], [6.65, 8.32, 22.75], [4.02, 8.3, 22.78], [3.13, 1.1, 12.06]]}, "notes_on_the_results": {"doubts": ["For Al in place of Si, with one Si vacancy, in the perfect crystal: the final single point at its highest point in any direction is magnetic, which lowers it by 0.07 eV in r²SCAN, and it wasn't relaxed in that state."]}, "run_times": ["search for forms and paths on the learned potential PET-MAD, 4 runs (95 to 173 atoms): 27 to 9,514 s each on 16 vCPUs (AMD EPYC, AMD EPYC 9755).", "r²SCAN relaxations of forms, paths and saddles in the DFT code, 6 runs (95 to 173 atoms): 227 to 1,673 s each on 8 vCPUs (AMD EPYC, AMD EPYC 9755, Intel Xeon Platinum 8259CL).", "r²SCAN relaxations of forms, paths and saddles in the DFT code, 47 runs (95 to 173 atoms): 13 to 119 s each on one H100.", "force constants on the learned potential PET-MAD, from which DFT's optimiser starts, 42 runs (95 to 173 atoms): 38 to 242 s each on 8 vCPUs (AMD EPYC, AMD EPYC 9755, Intel Xeon).", "search for forms and paths on the learned potential PET-MAD, 25 runs (95 to 173 atoms): 1 to 850 s each on 8 vCPUs (AMD EPYC, AMD EPYC 9755, Intel Xeon).", "r²SCAN single point, with a search for lower electronic states, in the DFT code, 15 runs (95 to 173 atoms): 35 to 112 s each on one H100.", "PBEsol stresses of the perfect crystal, for its lattice, in the DFT code (3 atoms): 6 s on 16 vCPUs (AMD EPYC).", "PBEsol single point, with a search for lower electronic states, in the DFT code, 4 runs (173 atoms): 23 to 34 s each on one H100.", "RPBE stresses of the perfect crystal, for its lattice, in the DFT code (3 atoms): 6 s on 16 vCPUs (AMD EPYC).", "RPBE single point, with a search for lower electronic states, in the DFT code, 4 runs (173 atoms): 24 to 31 s each on one H100.", "r²SCAN single point, with a search for lower electronic states, in the DFT code (174 atoms): 42 s on one H200.", "PBEsol single point, with a search for lower electronic states, in the DFT code (174 atoms): 25 s on one H200.", "RPBE single point, with a search for lower electronic states, in the DFT code (174 atoms): 19 s on one H200.", "r²SCAN single point, with a search for lower electronic states, in the DFT code, 5 runs (95 to 96 atoms): 340 to 644 s each on 8 vCPUs (AMD EPYC, AMD EPYC 9755).", "r²SCAN single point, with a search for lower electronic states, in the DFT code, in which at least one calculation stopped for want of memory, 2 runs (95 atoms): 869 to 1,014 s each on 8 vCPUs (AMD EPYC 9755).", "PBEsol single point, with a search for lower electronic states, in the DFT code, 4 runs (95 to 96 atoms): 149 to 266 s each on 8 vCPUs (AMD EPYC, AMD EPYC 9755).", "RPBE single point, with a search for lower electronic states, in the DFT code, 4 runs (95 to 96 atoms): 137 to 357 s each on 8 vCPUs (AMD EPYC, AMD EPYC 9755)."]}